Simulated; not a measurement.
{"material": "P2₁/c NdPO₄(001) on Pmn2₁ Ag₃PS₄(100)", "family": "junctions of semiconductors and insulators", "design": {"substrate": "Ag3PS4", "film": "NdPO4", "fit": 1}, "method": "One abrupt interface between two stoichiometric slabs in vacuum, at 0 K, with the film strained to the substrate. Indices are on the axes of each space group's standard setting. Each crystal was relaxed beforehand in r²SCAN+rVV10 in VASP. The learned potential PET-MAD ranked its faces and endings, and with D3 chose the arrangement, and but for magnetic metals and some other magnets set the film's thinning and inner displacements and each slab's far face, which DFT holds as they are. r²SCAN+rVV10 in our DFT code (PAW, 480 eV, dipole correction) relaxed up to 6 Å on each side of the interface, and the same atoms of each slab alone, for up to three pairs of endings. The values are those of the pair with the highest work of separation less the cost of its two cuts, which is the potential's less what the bare slabs gain in DFT. Band edges are those of the unstrained bulk crystals in HSE06, plus any spin–orbit shift from r²SCAN in VASP, lined up by the atoms' potentials in each slab's middle, and followed to the interface along any field there.", "check_against_measurements": {"summary": "The valence offsets were compared with published measurements on 103 pairs, whatever face was measured, and the conduction offsets on 40, many of them derived from measured gaps. They were 0.91 and 0.93 eV off (root mean square). Half of the valence offsets were within 0.38 eV, but 19 missed by over 1 eV, and the worst by 3.9 eV. Sorted afterwards, those with a face that is said to be made neutral by a partly filled plane, or with a warning of a field, did no better than predicting no change, and those with a gap of over 6 eV were about 1.2 eV off. The work and the dipole are unchecked. About a fifth of the library was added after this comparison: most of its magnets, ordered alloys and semimetals, every crystal of over 24 atoms, and those with Pr, Nd or a noble gas.", "properties": {"valence offset": {"bar": "missed, with a mean error in a change of 0.92 eV, against a bar of 0.35 and 1.76 for predicting no change", "least_change_taken_as_resolved": "0.95 eV"}, "conduction offset": {"bar": "missed, with a mean error in a change of 0.70 eV, against a bar of 0.35 and 1.42 for predicting no change", "least_change_taken_as_resolved": "0.95 eV"}}}, "warnings": ["The 4f electrons of Nd are held in the core, as for a trivalent atom, by pslibrary's PAW files with an added f projector that was set by agreement with VASP.", "In real NdPO₄, 4f levels can lie inside this gap, which may then be narrower by half an eV or more, and neither code has them.", "Nothing tests how far the two crystals would react in time, or whether this interface could be grown. Other faces, endings or oxygen contents can give very different values."], "caution": "Some of these results are doubtful; see the notes after them.", "substrate": {"formula": "Ag3PS4", "space_group": "Pmn2_1", "lattice_lengths_A": [7.557, 6.855, 6.489], "face": "(100)", "cells_in_the_ending": 1, "outer_planes_before_relaxing": "AgS, AgPS₂ at 1.7 Å", "on_the_relaxed_bare_face": "each element's outermost atom lies at a depth of 0.0 Å for S, 1.1 Å for Ag and 1.2 Å for P", "hse06_gap_eV": 2.3, "r2scan_rvv10_gap_without_spin_orbit_coupling_eV": 1.55, "spin_orbit_coupling_included": true, "bare_ionisation_energy_eV": 6.78, "bare_electron_affinity_eV": 4.48}, "film": {"formula": "NdPO4", "space_group": "P2_1/c", "lattice_lengths_A": [6.391, 6.945, 8.117], "face": "(001)", "cells_in_the_ending": 1, "outer_planes_before_relaxing": "O, O₂ at 0.6 Å, NdP at 1.2 Å, NdO₂ at 1.5 Å", "on_the_relaxed_bare_face": "each element's outermost atom lies at a depth of 0.0 Å for O, 1.0 Å for P and 1.3 Å for Nd", "note": "The lattice lengths are the unstrained crystal's, and the bare levels the strained film's.", "hse06_gap_eV": 7.51, "r2scan_rvv10_gap_without_spin_orbit_coupling_eV": 6.37, "spin_orbit_coupling_included": true, "bare_ionisation_energy_eV": 8.64, "bare_electron_affinity_eV": 1.12}, "fit": "1 cell of NdPO₄(001) on 1 of Ag₃PS₄(100), with [100] along [001], in 44.5 Å² and 120 atoms; the film is strained by +1.5% and −1.3% in the plane and +0.1% along its normal", "values": {"valence_offset_eV": -2.26, "conduction_offset_eV": 2.96, "work_of_separation_J_per_m2": 0.78, "shortest_distance_across_A": 2.39, "interface_dipole_eV": -0.4, "alignment": "straddling (type I), with the lower conduction edge in Ag₃PS₄ and the higher valence edge in Ag₃PS₄"}, "standard_errors": {}, "definitions": {"valence_offset_eV": "The film's valence edge less the substrate's.", "conduction_offset_eV": "The film's conduction edge less the substrate's.", "work_of_separation_J_per_m2": "The energy to part the interface into two relaxed slabs, with the film still strained.", "shortest_distance_across_A": "The shortest distance between an atom of the substrate and one of the film.", "interface_dipole_eV": "How far joining raises the film's levels against the substrate's, from where a common vacuum level puts them."}, "search": ["the learned potential PET-MAD, with D3's dispersion, relaxed 32 placings, and has a work of separation of 0.76 J/m² for this one", "Ag₃PS₄ ends, before relaxing and in one cell of its face, in AgS, AgPS₂ at 1.7 Å", "NdPO₄ ends, before relaxing and in one cell of its face, in O, O₂ at 0.6 Å, NdP at 1.2 Å, NdO₂ at 1.5 Å", "the potential has no spin, and was given La in place of Nd"], "other_endings": [], "bonding": "shortest distance across 2.39 Å (O–Ag, the film's atom first); contacts within 1.17 times their covalent radii and 0.7 Å of both atoms' shortest: O–Ag 4.5 per nm² at 2.39–2.45 Å, Nd–S 6.7 per nm² at 3.15–3.47 Å", "structure": {"cell_A": [[6.489, 0.0, 0.0], [0.0, 6.855, 0.0], [0.0, 0.0, 56.0]], "symbols": "Ag S Ag P S S S Ag Ag S Ag P S S S Ag Ag S Ag P S S S Ag Ag S Ag P S S S Ag Ag S Ag P S S S Ag Ag S Ag P S S S Ag O O O P Nd O O Nd P O O O O O O P Nd O O Nd P O O O O O O P Nd O O Nd P O O O O O O P Nd O O Nd P O O O O O O P Nd O O Nd P O O O O O O P Nd O O Nd P O O O", "substrate_atoms": 48, "positions_from_the_learned_potential_A": [[2.64, 2.48, 7.36], [2.31, 4.72, 6.75], [6.29, 0.55, 9.05], [3.24, 5.5, 8.37], [2.39, 0.54, 8.63], [5.26, 5.43, 8.08], [2.69, 4.56, 10.15], [3.55, 2.12, 10.21], [0.14, 4.88, 10.32], [5.99, 2.41, 10.64], [3.22, 5.85, 12.29], [0.17, 1.34, 12.29], [5.79, 6.33, 12.29], [2.21, 1.32, 12.29], [6.02, 2.36, 13.97], [0.34, 4.81, 13.98], [3.58, 2.04, 14.38], [2.78, 4.49, 14.39], [6.47, 1.0, 16.07], [3.41, 5.52, 16.07], [2.55, 0.52, 16.07], [5.45, 5.53, 16.07], [2.78, 4.49, 17.74], [3.58, 2.04, 17.76], [0.34, 4.81, 18.16], [6.02, 2.36, 18.17], [3.22, 5.85, 19.85], [0.17, 1.34, 19.85], [5.79, 6.33, 19.85], [2.21, 1.32, 19.85], [6.02, 2.36, 21.52], [0.34, 4.81, 21.53], [3.58, 2.04, 21.94], [2.78, 4.49, 21.95], [0.11, 0.71, 23.38], [3.41, 5.48, 23.65], [2.65, 0.54, 23.68], [5.45, 5.36, 23.73], [2.63, 4.47, 25.29], [3.66, 2.07, 25.47], [0.11, 4.84, 26.0], [6.18, 2.21, 25.5], [3.57, 6.01, 26.99], [0.26, 1.51, 27.33], [5.93, 6.5, 27.77], [2.29, 1.29, 27.56], [6.21, 2.95, 28.67], [3.71, 3.27, 28.15], [3.93, 3.2, 49.25], [6.01, 1.81, 48.57], [4.02, 6.16, 48.53], [5.06, 2.99, 48.25], [1.9, 3.04, 47.91], [2.07, 0.72, 47.76], [6.08, 4.16, 48.1], [6.19, 6.5, 47.47], [3.07, 6.45, 47.41], [4.28, 2.77, 46.91], [2.12, 5.28, 47.02], [3.92, 6.76, 46.15], [0.05, 1.49, 45.83], [1.9, 3.06, 45.3], [0.0, 5.66, 45.19], [1.03, 1.91, 44.73], [4.32, 1.89, 44.62], [4.61, 4.26, 44.3], [2.04, 0.83, 44.33], [2.34, 5.32, 44.2], [5.62, 5.37, 43.97], [0.14, 2.28, 43.54], [4.74, 6.54, 43.47], [0.13, 5.05, 42.85], [2.53, 3.44, 42.58], [4.4, 1.95, 41.95], [2.51, 6.22, 41.88], [3.51, 3.1, 41.44], [0.32, 3.14, 41.29], [0.56, 0.76, 41.06], [4.54, 4.18, 41.08], [4.78, 6.57, 40.86], [1.59, 6.53, 40.71], [2.58, 2.79, 40.27], [0.7, 5.37, 40.2], [2.57, 0.01, 39.57], [4.97, 1.63, 39.3], [0.36, 3.11, 38.68], [4.95, 5.7, 38.61], [5.96, 1.96, 38.17], [2.76, 1.92, 38.02], [3.0, 4.31, 37.79], [0.49, 0.88, 37.81], [0.73, 5.35, 37.59], [4.03, 5.39, 37.44], [5.03, 2.28, 37.0], [3.14, 6.54, 36.92], [5.01, 5.05, 36.3], [0.93, 3.44, 36.03], [2.8, 1.95, 35.41], [0.91, 6.22, 35.34], [1.91, 3.11, 34.9], [5.19, 3.17, 34.67], [5.51, 0.8, 34.53], [2.91, 4.23, 34.55], [3.23, 6.6, 34.26], [0.03, 6.57, 34.14], [1.02, 2.79, 33.7], [5.65, 5.41, 33.58], [1.02, 0.11, 33.04], [3.57, 1.75, 32.79], [5.37, 3.21, 31.88], [3.38, 5.79, 31.92], [4.44, 2.02, 31.53], [1.25, 1.98, 31.37], [1.49, 4.34, 31.02], [5.43, 0.88, 31.24], [5.7, 5.44, 30.88], [2.47, 5.49, 30.7], [3.47, 2.27, 30.4], [1.51, 6.65, 30.35], [3.48, 5.18, 29.58]], "relaxed_positions_A": [[2.64, 2.48, 7.36], [2.31, 4.72, 6.75], [6.29, 0.55, 9.05], [3.24, 5.5, 8.37], [2.39, 0.54, 8.63], [5.26, 5.43, 8.08], [2.69, 4.56, 10.15], [3.55, 2.12, 10.21], [0.14, 4.88, 10.32], [5.99, 2.41, 10.64], [3.22, 5.85, 12.29], [0.17, 1.34, 12.29], [5.79, 6.33, 12.29], [2.21, 1.32, 12.29], [6.02, 2.36, 13.97], [0.34, 4.81, 13.98], [3.58, 2.04, 14.38], [2.78, 4.49, 14.39], [6.47, 1.0, 16.07], [3.41, 5.52, 16.07], [2.55, 0.52, 16.07], [5.45, 5.53, 16.07], [2.78, 4.49, 17.74], [3.58, 2.04, 17.76], [0.34, 4.81, 18.16], [6.02, 2.36, 18.17], [3.22, 5.85, 19.85], [0.17, 1.34, 19.85], [5.79, 6.33, 19.85], [2.21, 1.32, 19.85], [6.02, 2.36, 21.52], [0.34, 4.81, 21.53], [3.58, 2.04, 21.94], [2.78, 4.49, 21.95], [0.11, 0.76, 23.43], [3.41, 5.49, 23.65], [2.64, 0.54, 23.68], [5.45, 5.39, 23.72], [2.63, 4.48, 25.29], [3.66, 2.1, 25.47], [0.11, 4.79, 25.98], [6.16, 2.19, 25.53], [3.59, 5.91, 27.08], [0.28, 1.45, 27.36], [5.97, 6.43, 27.8], [2.33, 1.24, 27.49], [6.28, 2.88, 28.72], [3.77, 3.19, 28.23], [3.91, 3.23, 49.16], [6.0, 1.84, 48.48], [4.01, 6.19, 48.45], [5.04, 3.02, 48.16], [1.89, 3.07, 47.82], [2.05, 0.75, 47.67], [6.07, 4.19, 48.01], [6.17, 6.54, 47.38], [3.05, 6.48, 47.32], [4.26, 2.8, 46.82], [2.1, 5.31, 46.93], [3.91, 6.79, 46.07], [0.04, 1.52, 45.74], [1.89, 3.09, 45.21], [-0.02, 5.7, 45.1], [1.01, 1.94, 44.64], [4.3, 1.92, 44.53], [4.6, 4.29, 44.21], [2.02, 0.86, 44.24], [2.32, 5.35, 44.12], [5.6, 5.4, 43.88], [0.13, 2.31, 43.45], [4.72, 6.57, 43.38], [0.11, 5.08, 42.76], [2.51, 3.47, 42.49], [4.38, 1.98, 41.87], [2.5, 6.25, 41.79], [3.49, 3.13, 41.35], [0.3, 3.17, 41.2], [0.54, 0.79, 40.97], [4.52, 4.21, 41.0], [4.76, 6.6, 40.77], [1.57, 6.56, 40.62], [2.57, 2.82, 40.18], [0.68, 5.4, 40.11], [2.55, 0.04, 39.48], [4.95, 1.66, 39.22], [0.34, 3.15, 38.59], [4.94, 5.73, 38.52], [5.94, 2.0, 38.08], [2.75, 1.96, 37.93], [2.99, 4.34, 37.7], [0.47, 0.91, 37.72], [0.72, 5.38, 37.5], [4.01, 5.42, 37.35], [5.01, 2.31, 36.91], [3.12, 6.57, 36.83], [4.99, 5.08, 36.21], [0.91, 3.47, 35.94], [2.78, 1.98, 35.32], [0.89, 6.25, 35.25], [1.91, 3.16, 34.81], [5.19, 3.21, 34.64], [5.45, 0.83, 34.46], [2.93, 4.27, 34.49], [3.17, 6.65, 34.22], [-0.01, 6.62, 34.08], [0.99, 2.87, 33.62], [5.63, 5.44, 33.51], [0.99, 0.2, 33.0], [3.51, 1.75, 32.76], [5.31, 3.23, 31.85], [3.34, 5.78, 31.95], [4.38, 2.02, 31.52], [1.21, 2.0, 31.39], [1.41, 4.37, 31.01], [5.39, 0.89, 31.22], [5.64, 5.46, 30.95], [2.43, 5.51, 30.73], [3.39, 2.26, 30.39], [1.5, 6.69, 30.38], [3.49, 5.18, 29.64]], "largest_force_eV_per_A": 0.052}, "notes_on_the_results": {"warnings": ["The joined cell has rearranged, moving an atom of Ag in Ag₃PS₄ by 3.9 Å, and another search could end elsewhere.", "Alone, the slab of Ag₃PS₄ has rearranged, moving an atom of Ag by 3.5 Å. Its bare levels are that slab's, and the work is measured against it."]}, "run_times": ["structure search with the learned potential PET-MAD and D3 (120 atoms): 423 s on 16 vCPUs (AMD EPYC).", "r²SCAN+rVV10 potentials and edges of a bulk crystal in our DFT code, 2 runs (16 to 24 atoms): 10 to 18 s each on 16 vCPUs (AMD EPYC, Intel Xeon).", "HSE06 band edges of a bulk crystal in our DFT code (16 atoms): 8 s on 16 vCPUs (AMD EPYC).", "HSE06 band edges of a bulk crystal in our DFT code (24 atoms): 28 s on 60 vCPUs (AMD EPYC).", "r²SCAN+rVV10 relaxation of a slab in our DFT code, 3 runs (48 to 120 atoms): 63 to 509 s each on 16 vCPUs (Intel Xeon).", "r²SCAN+rVV10 single point of a slab in our DFT code, 3 runs (48 to 120 atoms): 29 to 117 s each on 16 vCPUs (AMD EPYC)."]}